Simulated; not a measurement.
{"formula": "Fr2ScTe3", "space_group": "Cmcm", "property": "Bader charges", "method": {"name": "r²SCAN+rVV10, with Bader's analysis of the density", "program": "our DFT code", "known_error": "In our tests on over 100 crystals, our DFT code's and VASP's mean charges of an element differed by 0.01 e in the median, and by about 0.3 e at most, in perchlorates, where our DFT code's match a calculation with all the electrons."}, "notes": ["Sites are numbered by element in the order of the structure's list, and are given only where an element's atoms differ by 0.05 e or more.", "A Bader charge is not an oxidation state: in a salt it's usually smaller, and in an alloy it also counts how the atoms share the space.", "Our own script averages the atoms' charges, and gives any maximum of the density on a bond between two like atoms of a non-metal or metalloid to those atoms.", "Electrons between the atoms, as in an electride, count as an atom's unless the density has a maximum there.", "The values leave out spin–orbit coupling.", "The remaining notes are on the crystal's structure and ground state.", "Nearly all the compounds of Fr from which the hull is built are copies of like elements' compounds, so a missing competing phase is likelier than usual."], "values": {"mean_charges_e": {"Fr": 0.77, "Sc": 1.64, "Te": -1.06}, "charges_of_unlike_sites_e": {"Te1": -1.28, "Te2": -0.96}, "mean_basin_volumes_Å3": {"Fr": 46.5, "Sc": 12.8, "Te": 53.0}}, "structure": {"cell": {"a": 14.69, "b": 10.83, "c": 6.696}, "sites": [["Fr", "8g", 0.1459, 0.1606, 0.25], ["Sc", "4c", 0, 0.5991, 0.25], ["Te", "4c", 0, 0.8488, 0.25], ["Te", "8e", 0.3575, 0, 0]], "relaxed_in": "r²SCAN+rVV10", "starting_structure": "a guess, made by putting other elements into another crystal's structure, with its cell estimated from like compounds, by learned potentials and a fit to DFT's volumes"}, "ground_state": {"method": "r²SCAN+rVV10", "program": "our DFT code", "energy_above_hull_meV_per_atom": 35, "magnetic_order": "none"}, "run_times": {"this_property": ["Our DFT code, r²SCAN+rVV10 single point with Bader charges (12 atoms, 192 k-points): 31 s on 16 vCPUs (Intel Xeon)."]}}